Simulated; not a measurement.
{"subject": "Segregation of Al to the Σ13 (31-40)[0001] symmetric tilt boundary of Ru (hcp)", "series": ["Guests at the Σ13 (31-40)[0001] symmetric tilt boundary of Ru (hcp), in which the guest changes", "Al at the grain boundaries of Ru (hcp), in which the boundary changes", "Al at the Σ13 (31-40)[0001] symmetric tilt boundary of hcp metals, in which the host changes"], "method": "Plane-wave PAW r²SCAN, at a cutoff of 450 eV, with no spin–orbit coupling, zero-point energy or entropy. The periodic cell has 144 sites and one guest for every 0.83 nm² of the boundary, 8.5 Å from its images. Its size is fixed, and its second boundary, whose atoms are held, is 12.0 Å away. The learned potential PET-MAD proposed forms at the boundary from 26 starts. r²SCAN relaxed 6 of those forms, mostly the likeliest to be lowest. The perfect crystal, in a cell of 96 sites, was searched likewise. The starts had the guest both on sites and in holes, and an atom that it replaces goes to the perfect crystal. A guest beside a vacancy wasn't tried, and a large one may lie lower there. Relaxations ran to 0.015 eV/Å, looser than the program's default, on 5 k-points with a Gaussian smearing of 0.25 eV. Each energy is a single point on 30 k-points, at a smearing of 0.15 eV, with a search for lower electronic states, extrapolated to no smearing. In those the program solves a few k-points and interpolates to the rest, which isn't its default, and the search's trials take a coarser mesh. The other cells' meshes are about as dense. The other methods are such single points on r²SCAN's lowest structures, scaled to their own volume of Ru: PBEsol (360 eV, lengths × 0.9954) and RPBE (360 eV, lengths × 1.0116). Neighbours are an element's atoms up to 1.25 times as far as its nearest. A segregation energy is a form's energy less that of the guest's lowest form in the perfect crystal, so a negative one means that the boundary binds it. Whether the guest would dissolve or precipitate isn't tested.", "known_errors": "In our tests on 14 cases in metals, twice the area moved the lowest segregation energy by 0.04 eV on average (6% of the mean size, and at most 0.20 eV), and the change in the work of separation by 0.05 eV on average (5% of the mean size, and at most 0.39 eV). Harder searches on other potentials found a form over 0.05 eV lower, in the bulk or at the boundary, in none of 40 random cases, and on the faces in 1 of 40.", "lab_check": "This sort missed its lab check, of segregation energies in metals. Differences between guests' enthalpies in one metal were off by 0.43 eV, or 139% of their measured size. The median of three of our higher-energy boundaries stood for a polycrystal. Ours is the lowest site's energy at 0 K, while a measurement is made hot, and averages over many sites.", "clean_boundary": {"method": "r²SCAN", "crystal": "hcp", "sigma": 13, "disorientation_deg": 27.8, "work_of_separation_J_m2": 5.06, "roomiest_hole_radius_A": 1.99, "roomiest_hole_radius_in_the_bulk_A": 1.89, "repeat_in_coincidence_cells": 1, "found_by": "A search of 13,219 trials on interatomic potentials, ranked by the learned PET-MAD, varied the grains' slide, the boundary's number of atoms and its repeat, at the crystal's composition. r²SCAN relaxed the lowest candidates, and this is the lowest of those that ended soundly, or the simplest that ties with it."}, "in_the_perfect_crystal": [{"form": "in place of Ru", "r²SCAN": {"site_without_the_guest": {"neighbours": "12 Ru at a mean 2.67 Å", "Voronoi_volume_A3": 13.5}, "guest_to_neighbours_A": {"Ru": [2.67, 2.67, 2.67, 2.67, 2.67, 2.67, 2.72, 2.72, 2.72, 2.72, 2.72, 2.72]}, "guest_Voronoi_volume_A3": 13.8, "largest_move_of_the_host_A": 0.03, "guest_Bader_charge_e": 2.05}}], "at_the_boundary": [{"form": "in place of Ru, 0.6 Å from the plane", "such_places_per_nm2": 4.81, "r²SCAN": {"site_without_the_guest": {"neighbours": "9 Ru at a mean 2.60 Å", "Voronoi_volume_A3": 13.9}, "guest_to_neighbours_A": {"Ru": [2.41, 2.5, 2.55, 2.57, 2.58, 2.58, 2.62, 2.62, 2.71]}, "guest_Voronoi_volume_A3": 13.8, "largest_move_of_the_host_A": 0.17, "guest_Bader_charge_e": 2.06, "segregation_energy_eV": -0.74}}, {"form": "in place of Ru, 1.0 Å from the plane (the roomiest site)", "such_places_per_nm2": 4.81, "r²SCAN": {"site_without_the_guest": {"neighbours": "13 Ru at a mean 2.85 Å", "Voronoi_volume_A3": 15.9}, "guest_to_neighbours_A": {"Ru": [2.64, 2.69, 2.79, 2.79, 2.79, 2.79, 2.84, 2.84, 2.85, 3.05, 3.06, 3.06, 3.06]}, "guest_Voronoi_volume_A3": 16.1, "largest_move_of_the_host_A": 0.05, "guest_Bader_charge_e": 1.75}}, {"form": "in place of Ru, 0.9 Å from the plane", "such_places_per_nm2": 4.81, "r²SCAN": {"site_without_the_guest": {"neighbours": "11 Ru at a mean 2.75 Å", "Voronoi_volume_A3": 14.9}, "guest_to_neighbours_A": {"Ru": [2.49, 2.61, 2.61, 2.74, 2.76, 2.76, 2.81, 2.81, 2.81, 2.93, 2.99, 3.01]}, "guest_Voronoi_volume_A3": 14.9, "largest_move_of_the_host_A": 0.09, "guest_Bader_charge_e": 1.84}}, {"form": "in place of Ru, 1.8 Å from the plane (the tightest site)", "such_places_per_nm2": 4.81, "r²SCAN": {"site_without_the_guest": {"neighbours": "11 Ru at a mean 2.64 Å", "Voronoi_volume_A3": 13.3}, "guest_to_neighbours_A": {"Ru": [2.41, 2.54, 2.56, 2.59, 2.59, 2.65, 2.75, 2.75, 2.77, 2.77, 2.86]}, "guest_Voronoi_volume_A3": 13.6, "largest_move_of_the_host_A": 0.06, "guest_Bader_charge_e": 2.06}}, {"form": "in place of Ru, 2.2 Å from the plane", "such_places_per_nm2": 4.81, "r²SCAN": {"site_without_the_guest": {"neighbours": "12 Ru at a mean 2.73 Å", "Voronoi_volume_A3": 14.2}, "guest_to_neighbours_A": {"Ru": [2.53, 2.62, 2.66, 2.66, 2.71, 2.71, 2.77, 2.77, 2.81, 2.87, 2.92, 3.06]}, "guest_Voronoi_volume_A3": 14.7, "largest_move_of_the_host_A": 0.15, "guest_Bader_charge_e": 1.93}}, {"form": "in place of Ru, 2.5 Å from the plane", "such_places_per_nm2": 4.81, "r²SCAN": {"site_without_the_guest": {"neighbours": "11 Ru at a mean 2.68 Å", "Voronoi_volume_A3": 14.3}, "guest_to_neighbours_A": {"Ru": [2.55, 2.65, 2.66, 2.66, 2.72, 2.72, 2.74, 2.74, 2.8, 2.81, 2.83]}, "guest_Voronoi_volume_A3": 14.8, "largest_move_of_the_host_A": 0.09, "guest_Bader_charge_e": 1.98}}], "lowest_form": {"segregation_energy_eV": {"r²SCAN": -0.74, "PBEsol": -0.8, "RPBE": -0.69}, "agreement": "The methods agree on the sign. In r²SCAN, PBEsol and RPBE the boundary binds the guest. They span 0.11 eV, or 14% of the largest."}, "cohesion": {"method": "The cell is parted at the weakest cut that was found for the clean boundary (others may be as weak) by 13 Å of vacuum, with a dipole correction, and relaxed. The change in the work of separation is the guest's energy on the faces less that in its lowest form at the boundary (Rice and Wang's measure), so a positive one strengthens it and a negative one embrittles it. This is ideal brittle parting, with no plasticity, and it matters only as far as the guest gathers there. r²SCAN relaxed 3 of the potential's forms on the faces.", "lab_check": "This sort passed its lab check, of the sign of a guest's effect on cohesion in metals. Most of those measurements are loose, and the size of the change is unchecked.", "doubts": ["Some of these results are doubtful; see the notes after them."], "with_the_guest_in_its_lowest_form_on_or_just_under_either_face": {"form": "added, 0.5 Å beyond the outermost plane of a face", "r²SCAN": {"guest_to_neighbours_A": {"Ru": [2.61, 2.61, 2.62, 2.62, 2.65, 2.67, 2.69]}, "largest_move_of_the_host_A": 0.07, "guest_Bader_charge_e": 1.47, "change_in_work_function_eV": 0.12, "segregation_energy_eV": -1.44}, "change_in_work_of_separation_eV_per_guest": {"r²SCAN": -0.7, "PBEsol": -0.84, "RPBE": -0.59}, "at_this_coverage": {"r²SCAN": {"J_m2": -0.13, "percent_of_the_clean_work": -2.7}}, "agreement": "The methods agree on the sign. In r²SCAN, PBEsol and RPBE it lowers the work of separation of the boundary. They span 0.25 eV, or 30% of the largest."}, "with_the_guest_left_where_that_cut_finds_it": {"form": "in place of Ru, in the outermost plane of a face", "r²SCAN": {"site_without_the_guest": {"neighbours": "5 Ru at a mean 2.56 Å"}, "guest_to_neighbours_A": {"Ru": [2.55, 2.57, 2.58, 2.58, 2.58]}, "largest_move_of_the_host_A": 0.11, "guest_Bader_charge_e": 1.37, "change_in_work_function_eV": 0.02, "segregation_energy_eV": -1.13}, "change_in_work_of_separation_eV_per_guest": {"r²SCAN": -0.39, "PBEsol": -0.47, "RPBE": -0.2}, "at_this_coverage": {"r²SCAN": {"J_m2": -0.08, "percent_of_the_clean_work": -1.5}}, "agreement": "The methods agree on the sign. In r²SCAN, PBEsol and RPBE it lowers the work of this parting, which isn't the easiest. They span 0.27 eV, or 57% of the largest."}, "notes_on_the_results": {"doubts": ["In r²SCAN and RPBE, on the faces, the cell without the guest is magnetic, which may be an artefact."]}}, "structure": {"about": "The lowest form at the boundary, relaxed in r²SCAN, in Å, from the guest outwards. The boundary is normal to z.", "cell": [[8.525, 0.0, 0.0], [4.262, 9.75, 0.0], [0.0, 0.0, 23.99]], "atoms": "Al 0.00 0.00 0.00; Ru 0.00 0.53 2.35; Ru 0.00 0.79 -2.38; Ru 0.00 -1.97 -1.62; Ru 0.00 2.57 -0.09; Ru -2.17 -0.41 -1.32; Ru 2.18 -0.41 -1.32; Ru -2.17 -0.71 1.28; Ru 2.17 -0.72 1.28; Ru 0.00 -2.24 1.53; Ru -2.16 1.96 1.62; Ru 2.16 1.96 1.62; Ru -2.12 2.22 -1.80; Ru 2.12 2.22 -1.80; Ru 2.16 -3.01 -0.33; Ru -2.16 -3.01 -0.33; Ru 0.00 3.06 2.83; Ru 4.26 0.19 0.04; Ru 0.00 -1.13 -4.20; Ru -2.13 0.08 3.83; Ru 2.13 0.07 3.83; Ru 0.00 -1.42 4.16; Ru -2.14 -2.27 -3.12; Ru 2.14 -2.27 -3.12; Ru 0.00 3.35 -2.92; Ru -2.13 0.38 -3.89; Ru 2.13 0.38 -3.89; Ru 2.13 -2.58 3.12; Ru -2.13 -2.58 3.12; Ru 2.12 4.11 -0.03; Ru -2.12 4.11 -0.03; Ru 0.00 -4.50 -1.19; Ru 0.00 -4.67 1.19; Ru 4.26 0.47 2.44; Ru -4.26 -1.92 -1.59; Ru 4.26 0.80 -2.41; Ru 4.26 2.63 -0.19; Ru -4.26 -2.20 1.51; Ru 0.00 1.19 4.92; Ru 0.00 1.49 -4.97; Ru 0.00 -3.73 -3.69; Ru 0.00 -4.02 3.67; Ru 2.13 2.67 4.37; Ru -2.13 2.67 4.37; Ru -2.13 4.57 2.59; Ru 2.13 4.57 2.59; Ru 2.13 2.98 -4.43; Ru -2.13 2.98 -4.43; Ru -2.13 4.87 -2.60; Ru 2.13 4.87 -2.60; Ru 4.26 3.05 2.86; Ru -4.26 -1.13 -4.22; Ru -4.26 -1.42 4.20; Ru 4.26 3.36 -2.93; Ru 2.13 -1.51 -5.73; Ru -2.13 -1.51 -5.73; Ru -4.26 -4.50 -1.19; Ru 2.12 -1.83 5.69; Ru -2.12 -1.83 5.69; Ru -4.26 -4.63 1.19; Ru 4.26 1.20 4.95; Ru 0.00 3.80 5.49; Ru 4.26 1.50 -4.99; Ru -4.26 -3.73 -3.68; Ru -2.13 0.79 6.44; Ru 2.13 0.79 6.44; Ru 0.00 -0.71 6.80; Ru 0.00 -0.39 -6.83; Ru 0.00 4.11 -5.53; Ru -4.26 -4.02 3.68; Ru 2.13 1.12 -6.50; Ru -2.13 1.12 -6.50; Ru -2.13 -4.13 -5.18; Ru 2.13 -4.13 -5.18; Ru 0.00 -3.00 -6.28; Ru 0.00 -3.32 6.25; Ru -2.13 -4.44 5.16; Ru 2.13 -4.44 5.16; Ru 0.00 1.91 7.53; Ru 4.26 3.80 5.49; Ru 0.00 2.25 -7.61; Ru -4.26 -0.71 6.80; Ru -4.26 -0.39 -6.83; Ru -2.13 3.40 7.00; Ru 2.13 3.40 7.00; Ru 4.26 4.11 -5.54; Ru -4.26 -3.00 -6.28; Ru -2.13 3.72 -7.04; Ru 2.13 3.72 -7.04; Ru -4.26 -3.32 6.25; Ru -2.13 -0.79 -8.32; Ru 2.13 -0.79 -8.32; Ru -2.13 -1.12 8.30; Ru 2.13 -1.12 8.30; Ru -2.13 -3.38 -7.78; Ru 2.13 -3.38 -7.78; Ru -2.13 -3.72 7.76; Ru 2.13 -3.72 7.76; Ru 4.26 1.92 7.54; Ru 4.26 2.25 -7.61; Ru 0.00 -2.23 -8.88; Ru 0.00 -2.60 8.88; Ru 0.00 4.53 8.09; Ru 0.00 0.01 9.38; Ru 0.00 0.38 -9.40; Ru 2.13 1.51 9.04; Ru -2.13 1.51 9.04; Ru 0.00 4.85 -8.12; Ru -2.13 1.89 -9.14; Ru 2.13 1.89 -9.14; Ru -4.26 -2.23 -8.88; Ru -4.26 -2.60 8.88; Ru 4.26 4.53 8.09; Ru 4.26 0.01 9.39; Ru 4.26 0.38 -9.40; Ru 4.26 4.86 -8.12; Ru 0.00 2.65 10.14; Ru 2.13 4.11 9.58; Ru -2.13 4.11 9.58; Ru 2.13 4.49 -9.54; Ru -2.13 4.49 -9.54; Ru 0.00 3.02 -10.38; Ru 2.13 -0.16 -10.80; Ru -2.13 -0.16 -10.80; Ru 2.13 -0.39 10.80; Ru -2.13 -0.39 10.80; Ru 2.13 -2.61 -10.49; Ru -2.13 -2.61 -10.49; Ru 2.13 -2.97 10.41; Ru -2.13 -2.97 10.41; Ru 4.26 2.65 10.14; Ru 0.00 -4.09 -10.70; Ru 0.00 -4.49 10.67; Ru 4.26 3.02 -10.38; Ru 0.00 -1.86 11.64; Ru 0.00 0.79 11.96; Ru 2.13 2.27 11.76; Ru -2.13 2.27 11.76; Ru -4.26 -4.09 -10.70; Ru -4.26 -4.49 10.67; Ru -4.26 -1.86 11.64; Ru 4.26 0.79 11.96; Ru 2.13 4.71 -11.93; Ru -2.13 4.71 -11.93"}, "run_times": ["relaxations with the learned potential PET-MAD, which propose the guest's sites, 3 runs (96 to 144 atoms): 111 to 138 s each on 16 vCPUs (AMD EPYC, Intel Xeon).", "r²SCAN relaxation, 11 runs (96 to 144 atoms): 79 to 2,186 s each on 8 vCPUs (AMD EPYC, Intel Xeon).", "r²SCAN single point, with a search for lower electronic states, in the DFT code, 2 runs (96 atoms): 659 to 691 s each on 8 vCPUs (AMD EPYC).", "PBEsol stresses of the perfect crystal, for its lattice, in the DFT code (2 atoms): 13 s on 16 vCPUs (AMD EPYC).", "PBEsol single point, with a search for lower electronic states, in the DFT code, 2 runs (96 atoms): 295 to 441 s each on 8 vCPUs (AMD EPYC).", "RPBE stresses of the perfect crystal, for its lattice, in the DFT code (2 atoms): 13 s on 16 vCPUs (AMD EPYC).", "RPBE single point, with a search for lower electronic states, in the DFT code, 2 runs (96 atoms): 255 to 530 s each on 8 vCPUs (AMD EPYC).", "r²SCAN single point, with a search for lower electronic states, in the DFT code, 7 runs (144 atoms): 950 to 4,484 s each on 16 vCPUs (AMD EPYC, Intel Xeon).", "PBEsol single point, with a search for lower electronic states, in the DFT code, 3 runs (144 to 145 atoms): 29 to 47 s each on one H100.", "PBEsol single point, with a search for lower electronic states, in the DFT code, 2 runs (144 atoms): 25 to 36 s each on one H200.", "RPBE single point, with a search for lower electronic states, in the DFT code, 3 runs (144 to 145 atoms): 24 to 121 s each on one H100.", "RPBE single point, with a search for lower electronic states, in the DFT code, 2 runs (144 atoms): 23 to 73 s each on one H200.", "r²SCAN relaxation (144 atoms): 37 s on one H200.", "r²SCAN relaxation, 4 runs (144 to 145 atoms): 32 to 45 s each on one H100.", "r²SCAN single point, with a search for lower electronic states, in the DFT code (144 atoms): 160 s on one H200.", "r²SCAN single point, with a search for lower electronic states, in the DFT code, 3 runs (144 to 145 atoms): 168 to 221 s each on one H100."]}